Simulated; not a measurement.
{"material": "P4/nmm WO₃(001) on Fdd2 TiP₂S₆(100)", "family": "junctions of semiconductors and insulators", "design": {"substrate": "TiP2S6", "film": "WO3", "fit": 1}, "method": "One abrupt interface between two stoichiometric slabs in vacuum, at 0 K, with the film strained to the substrate. Indices are on the axes of each space group's standard setting. Each crystal was relaxed beforehand in r²SCAN+rVV10 in VASP. The learned potential PET-MAD ranked its faces and endings, and with D3 chose the arrangement, and but for magnetic metals and some other magnets set the film's thinning and inner displacements and each slab's far face, which DFT holds as they are. r²SCAN+rVV10 in our DFT code (PAW, 480 eV, dipole correction) relaxed up to 6 Å on each side of the interface, and the same atoms of each slab alone, for up to three pairs of endings. The values are those of the pair with the highest work of separation less the cost of its two cuts, which is the potential's less what the bare slabs gain in DFT. Band edges are those of the unstrained bulk crystals in HSE06, plus any spin–orbit shift from r²SCAN in VASP, lined up by the atoms' potentials in each slab's middle, and followed to the interface along any field there.", "check_against_measurements": {"summary": "The valence offsets were compared with published measurements on 103 pairs, whatever face was measured, and the conduction offsets on 40, many of them derived from measured gaps. They were 0.91 and 0.93 eV off (root mean square). Half of the valence offsets were within 0.38 eV, but 19 missed by over 1 eV, and the worst by 3.9 eV. Sorted afterwards, those with a face that is said to be made neutral by a partly filled plane, or with a warning of a field, did no better than predicting no change, and those with a gap of over 6 eV were about 1.2 eV off. The work and the dipole are unchecked. About a fifth of the library was added after this comparison: most of its magnets, ordered alloys and semimetals, every crystal of over 24 atoms, and those with Pr, Nd or a noble gas.", "properties": {"valence offset": {"bar": "missed, with a mean error in a change of 0.92 eV, against a bar of 0.35 and 1.76 for predicting no change", "least_change_taken_as_resolved": "0.95 eV"}, "conduction offset": {"bar": "missed, with a mean error in a change of 0.70 eV, against a bar of 0.35 and 1.42 for predicting no change", "least_change_taken_as_resolved": "0.95 eV"}}}, "known_limit": "Our DFT code often warns that a k-mesh, which is shifted off Γ, lacks the crystal's symmetry. For 107 bulk crystals with that warning, the HSE06 gaps were within 0.1 eV of VASP's. Its effect on the slabs is untested.", "warnings": ["Nothing tests how far the two crystals would react in time, or whether this interface could be grown. Other faces, endings or oxygen contents can give very different values."], "caution": "Some of these results are doubtful; see the notes after them.", "substrate": {"formula": "TiP2S6", "space_group": "Fdd2", "lattice_lengths_A": [7.633, 11.07, 21.064], "face": "(100)", "cells_in_the_ending": 1, "outer_planes_before_relaxing": "S₂, P at 1.2 Å, TiS₄ at 2.0 Å, P₂ at 3.0 Å (the cut goes through a plane of TiS₆, and leaves it partly filled, with S₂)", "on_the_relaxed_bare_face": "each element's outermost atom lies at a depth of 0.0 Å for S, 1.1 Å for P and 2.2 Å for Ti", "hse06_gap_eV": 2.33, "r2scan_rvv10_gap_without_spin_orbit_coupling_eV": 1.57, "spin_orbit_coupling_included": false, "bare_ionisation_energy_eV": 7.03, "bare_electron_affinity_eV": 4.71}, "film": {"formula": "WO3", "space_group": "P4/nmm", "lattice_lengths_A": [5.302, 5.302, 3.92], "face": "(001)", "cells_in_the_ending": 1, "outer_planes_before_relaxing": "O, WO₄ at 2.0 Å, W at 2.3 Å (the cut goes through a plane of O₂, and leaves it partly filled, with O)", "on_the_relaxed_bare_face": "each element's outermost atom lies at a depth of 0.0 Å for O and 1.7 Å for W", "note": "The lattice lengths are the unstrained crystal's, and the bare levels the strained film's.", "hse06_gap_eV": 1.66, "r2scan_rvv10_gap_without_spin_orbit_coupling_eV": 0.94, "spin_orbit_coupling_included": true, "bare_ionisation_energy_eV": 8.45, "bare_electron_affinity_eV": 6.78}, "fit": "4 cells of WO₃(001) on 1 of TiP₂S₆(100), with [010] along [010], in 116.6 Å² and 282 atoms; the film is strained by +4.4% and −0.7% in the plane and −2.4% along its normal", "values": {"valence_offset_eV": -0.88, "conduction_offset_eV": -1.54, "work_of_separation_J_per_m2": 0.23, "shortest_distance_across_A": 1.61, "interface_dipole_eV": 0.53, "alignment": "staggered (type II), with the lower conduction edge in WO₃ and the higher valence edge in TiP₂S₆"}, "standard_errors": {"valence_offset_eV": 0.05, "conduction_offset_eV": 0.05, "interface_dipole_eV": 0.05}, "definitions": {"valence_offset_eV": "The film's valence edge less the substrate's.", "conduction_offset_eV": "The film's conduction edge less the substrate's.", "work_of_separation_J_per_m2": "The energy to part the interface into two relaxed slabs, with the film still strained.", "shortest_distance_across_A": "The shortest distance between an atom of the substrate and one of the film.", "interface_dipole_eV": "How far joining raises the film's levels against the substrate's, from where a common vacuum level puts them.", "standard_errors": "Rough allowances for tied endings, a field in a slab, charge in r²SCAN's bands or a semimetal's gap on the k-mesh. They aren't statistical, and leave out the method's own error."}, "search": ["the learned potential PET-MAD, with D3's dispersion, relaxed 32 placings, and has a work of separation of 0.37 J/m² for this one", "TiP₂S₆ ends, before relaxing and in one cell of its face, in S₂, P at 1.2 Å, TiS₄ at 2.0 Å, P₂ at 3.0 Å (the cut goes through a plane of TiS₆, and leaves it partly filled, with S₂)", "WO₃ ends, before relaxing and in one cell of its face, in O, WO₄ at 2.0 Å, W at 2.3 Å (the cut goes through a plane of O₂, and leaves it partly filled, with O)"], "other_endings": [], "bonding": "shortest distance across 1.61 Å (O–S, the film's atom first); contacts within 1.17 times their covalent radii and 0.7 Å of both atoms' shortest: O–S 0.9 per nm² at 1.61 Å, O–Ti 0.9 per nm² at 1.74 Å, W–S 0.9 per nm² at 2.81 Å", "structure": {"cell_A": [[11.07, 0.0, 0.0], [-5.535, 10.532, 0.0], [0.0, 0.0, 57.6]], "symbols": "S S P S S Ti S S P P S S S Ti S S S P P S S S Ti S S S P P S S S Ti S S S P P S S S Ti S S S P P S S S Ti S S S P P S S S Ti S S S P P S S S Ti S S S P P S S S Ti S S S P P S S Ti S S P S S O W O O O O W O O W O O O O W O O W O O O O W O O W O O O O W O O W O O O O W O O W O O O O W O O W O O O O W O O W O O O O W O O W O O O O W O O W O O O O W O O W O O O O W O O W O O O O W O O W O O O O W O O W O O O O W O O W O O O O W O O W O O O O W O O W O O O O W O O W O O O O W O O W O O O O W O O W O O O O W O O W O O O O W O O W O O O O W O O W O O O O W O O W O O O O W O", "substrate_atoms": 90, "positions_from_the_learned_potential_A": [[7.41, 0.26, 6.85], [8.14, 3.62, 7.13], [7.43, 1.81, 7.95], [5.14, 5.65, 8.39], [5.78, 2.41, 9.0], [7.09, 4.41, 9.01], [-0.29, 1.65, 8.87], [5.67, 8.95, 8.74], [8.92, 1.78, 9.64], [5.96, 7.12, 9.5], [8.62, 3.55, 10.64], [2.42, 0.29, 10.44], [-3.23, 6.52, 9.96], [11.05, 0.0, 10.62], [2.9, 7.03, 10.84], [8.65, 0.18, 10.83], [2.54, 3.62, 10.75], [4.83, 7.13, 11.41], [2.09, 1.85, 11.65], [5.47, 8.81, 12.35], [0.33, 5.54, 12.4], [0.23, 1.64, 12.43], [2.75, 5.27, 12.53], [5.33, 1.66, 12.66], [5.2, 5.48, 12.51], [0.22, 8.88, 12.68], [3.46, 1.86, 13.39], [0.7, 7.12, 13.59], [3.02, 3.61, 14.3], [7.96, 0.27, 14.32], [2.56, 6.91, 14.35], [5.54, 0.01, 14.45], [-2.56, 6.91, 14.54], [3.11, 0.27, 14.57], [8.05, 3.61, 14.59], [-0.7, 7.12, 15.3], [7.61, 1.86, 15.5], [-0.25, 8.88, 16.21], [5.88, 5.54, 16.23], [5.75, 1.64, 16.25], [-2.77, 5.27, 16.35], [-0.21, 1.64, 16.45], [-0.34, 5.54, 16.48], [5.79, 8.88, 16.5], [9.0, 1.86, 17.21], [6.23, 7.12, 17.41], [8.56, 3.61, 18.12], [2.43, 0.27, 18.14], [-2.98, 6.91, 18.16], [0.0, 0.01, 18.26], [2.98, 6.91, 18.36], [8.64, 0.27, 18.39], [2.51, 3.61, 18.4], [4.84, 7.12, 19.11], [2.07, 1.86, 19.32], [5.28, 8.88, 20.03], [0.34, 5.54, 20.05], [0.21, 1.64, 20.07], [2.77, 5.27, 20.17], [5.32, 1.64, 20.27], [5.19, 5.54, 20.29], [0.25, 8.88, 20.31], [3.46, 1.86, 21.02], [0.69, 7.12, 21.25], [2.99, 3.61, 21.92], [8.06, 0.17, 22.02], [2.58, 6.95, 21.92], [5.6, 0.02, 22.08], [-2.55, 6.94, 22.3], [3.17, 0.3, 22.27], [8.5, 3.45, 22.34], [-0.68, 7.18, 23.03], [7.81, 1.76, 23.23], [-0.15, 8.94, 23.88], [5.98, 5.28, 23.4], [5.88, 1.71, 23.82], [8.3, 5.2, 24.02], [-0.16, 1.16, 24.83], [-0.45, 5.71, 24.38], [5.37, 8.54, 24.17], [9.01, 1.74, 25.14], [5.81, 6.66, 24.85], [8.57, 3.58, 25.86], [7.54, 6.62, 25.9], [4.71, 9.69, 26.16], [2.62, 5.17, 24.77], [8.18, 0.34, 26.35], [3.95, 5.99, 25.9], [3.35, 7.66, 26.96], [4.47, 4.19, 26.76], [-2.39, 7.12, 50.75], [-2.23, 7.12, 49.07], [1.73, 0.53, 48.83], [-3.81, 8.44, 48.84], [-0.96, 8.47, 48.88], [4.58, 0.5, 48.89], [-5.03, 9.75, 48.49], [-2.36, 7.12, 46.82], [-5.12, 9.75, 46.77], [-2.36, 7.12, 45.03], [1.79, 0.53, 44.86], [-3.75, 8.43, 44.86], [-0.98, 8.43, 44.86], [4.56, 0.54, 44.86], [5.94, 9.75, 44.68], [-2.36, 7.12, 42.99], [5.94, 9.75, 42.91], [-2.36, 7.12, 41.21], [1.79, 0.53, 41.03], [-3.75, 8.43, 41.03], [-0.98, 8.43, 41.03], [4.56, 0.54, 41.03], [5.94, 9.75, 40.86], [-2.36, 7.12, 39.16], [5.94, 9.75, 39.08], [-2.36, 7.12, 37.39], [1.79, 0.53, 37.21], [-3.75, 8.43, 37.21], [-0.98, 8.43, 37.21], [4.56, 0.54, 37.21], [5.94, 9.75, 37.03], [-2.36, 7.12, 35.34], [5.94, 9.75, 35.26], [-2.36, 7.12, 33.56], [1.79, 0.53, 33.38], [-3.75, 8.43, 33.39], [-0.98, 8.43, 33.38], [4.56, 0.54, 33.38], [-5.13, 9.76, 33.32], [-2.34, 7.09, 31.46], [-5.05, 9.77, 31.36], [-2.2, 7.12, 29.74], [1.78, 0.54, 29.36], [-3.71, 8.39, 29.36], [-1.02, 8.44, 29.45], [4.48, 0.57, 29.36], [-4.97, 9.72, 29.52], [5.76, 9.69, 27.55], [3.15, 7.12, 50.75], [3.31, 7.12, 49.07], [7.26, 0.53, 48.83], [1.72, 8.44, 48.84], [4.57, 8.47, 48.88], [10.11, 0.5, 48.89], [0.51, 9.75, 48.49], [3.17, 7.12, 46.82], [0.42, 9.75, 46.77], [3.17, 7.12, 45.03], [7.33, 0.53, 44.86], [1.79, 8.43, 44.86], [4.56, 8.43, 44.86], [10.09, 0.54, 44.86], [0.41, 9.75, 44.68], [3.17, 7.12, 42.99], [0.41, 9.75, 42.91], [3.17, 7.12, 41.21], [7.33, 0.53, 41.03], [1.79, 8.43, 41.03], [4.56, 8.43, 41.03], [10.09, 0.54, 41.03], [0.41, 9.75, 40.86], [3.17, 7.12, 39.16], [0.41, 9.75, 39.08], [3.17, 7.12, 37.39], [7.33, 0.53, 37.21], [1.79, 8.43, 37.21], [4.56, 8.43, 37.21], [10.09, 0.54, 37.21], [0.41, 9.75, 37.03], [3.17, 7.12, 35.34], [0.41, 9.75, 35.26], [3.17, 7.12, 33.56], [7.33, 0.53, 33.38], [1.79, 8.43, 33.39], [4.56, 8.43, 33.38], [10.09, 0.54, 33.38], [0.4, 9.75, 33.18], [3.14, 7.06, 31.45], [0.38, 9.79, 31.39], [3.29, 7.12, 29.72], [7.35, 0.62, 29.36], [1.82, 8.46, 29.47], [4.57, 8.44, 29.6], [10.07, 0.52, 29.47], [0.55, 9.77, 29.23], [0.39, 9.68, 27.53], [3.15, 1.86, 50.75], [3.31, 1.85, 49.07], [1.73, 5.8, 48.83], [1.72, 3.18, 48.84], [4.57, 3.21, 48.88], [4.58, 5.76, 48.89], [0.51, 4.49, 48.49], [3.17, 1.86, 46.82], [0.42, 4.49, 46.77], [3.17, 1.85, 45.03], [1.79, 5.8, 44.86], [1.79, 3.17, 44.86], [4.56, 3.17, 44.86], [4.56, 5.8, 44.86], [0.41, 4.49, 44.68], [3.17, 1.85, 42.99], [0.41, 4.49, 42.91], [3.17, 1.85, 41.21], [1.79, 5.8, 41.03], [1.79, 3.17, 41.03], [4.56, 3.17, 41.03], [4.56, 5.8, 41.03], [0.41, 4.49, 40.86], [3.17, 1.85, 39.16], [0.41, 4.49, 39.08], [3.17, 1.85, 37.39], [1.79, 5.8, 37.21], [1.79, 3.17, 37.21], [4.56, 3.17, 37.21], [4.56, 5.8, 37.21], [0.41, 4.49, 37.03], [3.17, 1.85, 35.34], [0.41, 4.49, 35.26], [3.17, 1.85, 33.56], [1.79, 5.8, 33.38], [1.79, 3.17, 33.39], [4.56, 3.17, 33.38], [4.56, 5.8, 33.38], [0.41, 4.49, 33.12], [3.11, 1.8, 31.47], [0.41, 4.47, 31.35], [3.28, 1.88, 29.75], [1.81, 5.82, 29.31], [1.84, 3.11, 29.26], [4.52, 3.18, 29.58], [4.53, 5.82, 29.46], [0.56, 4.47, 29.09], [0.4, 4.51, 27.4], [8.68, 1.86, 50.75], [8.84, 1.85, 49.07], [7.26, 5.8, 48.83], [7.26, 3.18, 48.84], [-0.96, 3.21, 48.88], [-0.96, 5.76, 48.89], [6.04, 4.49, 48.49], [8.71, 1.86, 46.82], [5.95, 4.49, 46.77], [8.71, 1.85, 45.03], [7.33, 5.8, 44.86], [7.32, 3.17, 44.86], [-0.98, 3.17, 44.86], [-0.98, 5.8, 44.86], [5.94, 4.49, 44.68], [8.71, 1.85, 42.99], [5.94, 4.49, 42.91], [8.71, 1.85, 41.21], [7.33, 5.8, 41.03], [7.32, 3.17, 41.03], [-0.98, 3.17, 41.03], [-0.98, 5.8, 41.03], [5.94, 4.49, 40.86], [8.71, 1.85, 39.16], [5.94, 4.49, 39.08], [8.71, 1.85, 37.39], [7.33, 5.8, 37.21], [7.32, 3.17, 37.21], [-0.98, 3.17, 37.21], [-0.98, 5.8, 37.21], [5.94, 4.49, 37.03], [8.71, 1.85, 35.34], [5.94, 4.49, 35.26], [8.71, 1.85, 33.56], [7.33, 5.8, 33.38], [7.32, 3.17, 33.39], [-0.98, 3.17, 33.38], [-0.98, 5.8, 33.38], [5.94, 4.49, 33.32], [8.76, 1.88, 31.46], [5.97, 4.53, 31.38], [8.85, 1.83, 29.74], [7.35, 5.85, 29.37], [7.36, 3.18, 29.47], [-1.02, 3.13, 29.31], [-1.02, 5.81, 29.35], [6.13, 4.51, 29.54], [5.81, 4.38, 27.66]], "relaxed_positions_A": [[7.41, 0.26, 6.85], [8.14, 3.62, 7.13], [7.43, 1.81, 7.95], [5.14, 5.65, 8.39], [5.78, 2.41, 9.0], [7.09, 4.41, 9.01], [-0.29, 1.65, 8.87], [5.67, 8.95, 8.74], [8.92, 1.78, 9.64], [5.96, 7.12, 9.5], [8.62, 3.55, 10.64], [2.42, 0.29, 10.44], [-3.23, 6.52, 9.96], [11.05, 0.0, 10.62], [2.9, 7.03, 10.84], [8.65, 0.18, 10.83], [2.54, 3.62, 10.75], [4.83, 7.13, 11.41], [2.09, 1.85, 11.65], [5.47, 8.81, 12.35], [0.33, 5.54, 12.4], [0.23, 1.64, 12.43], [2.75, 5.27, 12.53], [5.33, 1.66, 12.66], [5.2, 5.48, 12.51], [0.22, 8.88, 12.68], [3.46, 1.86, 13.39], [0.7, 7.12, 13.59], [3.02, 3.61, 14.3], [7.96, 0.27, 14.32], [2.56, 6.91, 14.35], [5.54, 0.01, 14.45], [-2.56, 6.91, 14.54], [3.11, 0.27, 14.57], [8.05, 3.61, 14.59], [-0.7, 7.12, 15.3], [7.61, 1.86, 15.5], [-0.25, 8.88, 16.21], [5.88, 5.54, 16.23], [5.75, 1.64, 16.25], [-2.77, 5.27, 16.35], [-0.21, 1.64, 16.45], [-0.34, 5.54, 16.48], [5.79, 8.88, 16.5], [9.0, 1.86, 17.21], [6.23, 7.12, 17.41], [8.56, 3.61, 18.12], [2.43, 0.27, 18.14], [-2.98, 6.91, 18.16], [0.0, 0.01, 18.26], [2.98, 6.91, 18.36], [8.64, 0.27, 18.39], [2.51, 3.61, 18.4], [4.84, 7.12, 19.11], [2.07, 1.86, 19.32], [5.28, 8.88, 20.03], [0.34, 5.54, 20.05], [0.21, 1.64, 20.07], [2.77, 5.27, 20.17], [5.32, 1.64, 20.27], [5.19, 5.54, 20.29], [0.25, 8.88, 20.31], [3.46, 1.86, 21.02], [0.67, 7.12, 21.25], [3.01, 3.62, 21.92], [8.08, 0.14, 22.04], [2.56, 6.93, 21.94], [5.61, 0.03, 22.07], [-2.59, 6.92, 22.29], [3.18, 0.31, 22.28], [8.5, 3.42, 22.34], [-0.72, 7.18, 23.01], [7.83, 1.73, 23.24], [-0.21, 8.95, 23.86], [5.96, 5.21, 23.42], [5.9, 1.69, 23.85], [8.3, 5.17, 24.01], [-0.14, 1.11, 24.84], [-0.47, 5.71, 24.37], [5.35, 8.47, 24.18], [9.02, 1.7, 25.14], [5.78, 6.59, 24.86], [8.59, 3.54, 25.87], [7.52, 6.56, 25.91], [4.73, 9.65, 26.15], [2.58, 5.16, 24.76], [8.19, 0.28, 26.33], [3.91, 5.94, 25.91], [3.42, 7.63, 26.99], [4.48, 4.16, 26.78], [-2.37, 7.13, 50.78], [-2.21, 7.13, 49.1], [1.75, 0.54, 48.86], [-3.79, 8.45, 48.87], [-0.94, 8.48, 48.92], [4.6, 0.51, 48.92], [-5.0, 9.76, 48.52], [-2.34, 7.13, 46.85], [-5.1, 9.76, 46.8], [-2.34, 7.13, 45.07], [1.81, 0.54, 44.89], [-3.73, 8.44, 44.89], [-0.96, 8.44, 44.89], [4.58, 0.54, 44.89], [5.96, 9.76, 44.71], [-2.34, 7.13, 43.02], [5.96, 9.76, 42.94], [-2.34, 7.13, 41.24], [1.81, 0.54, 41.07], [-3.73, 8.44, 41.07], [-0.96, 8.44, 41.07], [4.58, 0.54, 41.07], [5.96, 9.76, 40.89], [-2.34, 7.13, 39.19], [5.96, 9.76, 39.11], [-2.34, 7.13, 37.42], [1.81, 0.54, 37.24], [-3.73, 8.44, 37.24], [-0.96, 8.44, 37.24], [4.58, 0.54, 37.24], [5.96, 9.76, 37.06], [-2.34, 7.13, 35.37], [5.96, 9.76, 35.29], [-2.34, 7.13, 33.59], [1.81, 0.54, 33.42], [-3.73, 8.44, 33.42], [-0.96, 8.44, 33.42], [4.58, 0.54, 33.42], [-5.11, 9.77, 33.33], [-2.34, 7.11, 31.49], [-5.04, 9.77, 31.39], [-2.2, 7.13, 29.77], [1.79, 0.54, 29.37], [-3.71, 8.4, 29.37], [-1.0, 8.44, 29.47], [4.49, 0.57, 29.39], [-4.97, 9.73, 29.53], [5.75, 9.69, 27.57], [3.17, 7.13, 50.78], [3.33, 7.13, 49.1], [7.29, 0.54, 48.86], [1.75, 8.45, 48.87], [4.59, 8.48, 48.92], [10.13, 0.51, 48.92], [0.53, 9.76, 48.52], [3.19, 7.13, 46.85], [0.44, 9.76, 46.8], [3.2, 7.13, 45.07], [7.35, 0.54, 44.89], [1.81, 8.44, 44.89], [4.58, 8.44, 44.89], [10.12, 0.54, 44.89], [0.43, 9.76, 44.71], [3.2, 7.13, 43.02], [0.43, 9.76, 42.94], [3.2, 7.13, 41.24], [7.35, 0.54, 41.07], [1.81, 8.44, 41.07], [4.58, 8.44, 41.07], [10.12, 0.54, 41.07], [0.43, 9.76, 40.89], [3.2, 7.13, 39.19], [0.43, 9.76, 39.11], [3.2, 7.13, 37.42], [7.35, 0.54, 37.24], [1.81, 8.44, 37.24], [4.58, 8.44, 37.24], [10.12, 0.54, 37.24], [0.43, 9.76, 37.06], [3.2, 7.13, 35.37], [0.43, 9.76, 35.29], [3.2, 7.13, 33.59], [7.35, 0.54, 33.42], [1.81, 8.44, 33.42], [4.58, 8.44, 33.42], [10.12, 0.54, 33.42], [0.43, 9.76, 33.2], [3.16, 7.09, 31.49], [0.4, 9.79, 31.42], [3.29, 7.11, 29.75], [7.36, 0.62, 29.36], [1.83, 8.46, 29.48], [4.58, 8.43, 29.61], [10.07, 0.52, 29.5], [0.55, 9.78, 29.24], [0.38, 9.7, 27.55], [3.17, 1.86, 50.78], [3.33, 1.86, 49.1], [1.75, 5.8, 48.86], [1.75, 3.19, 48.87], [4.59, 3.22, 48.92], [4.6, 5.77, 48.92], [0.53, 4.5, 48.52], [3.19, 1.86, 46.85], [0.44, 4.49, 46.8], [3.2, 1.86, 45.07], [1.81, 5.81, 44.89], [1.81, 3.18, 44.89], [4.58, 3.18, 44.89], [4.58, 5.81, 44.89], [0.43, 4.49, 44.71], [3.2, 1.86, 43.02], [0.43, 4.49, 42.94], [3.2, 1.86, 41.24], [1.81, 5.81, 41.07], [1.81, 3.18, 41.07], [4.58, 3.18, 41.07], [4.58, 5.81, 41.07], [0.43, 4.49, 40.89], [3.2, 1.86, 39.19], [0.43, 4.49, 39.11], [3.2, 1.86, 37.42], [1.81, 5.81, 37.24], [1.81, 3.18, 37.24], [4.58, 3.18, 37.24], [4.58, 5.81, 37.24], [0.43, 4.49, 37.06], [3.2, 1.86, 35.37], [0.43, 4.49, 35.29], [3.2, 1.86, 33.59], [1.81, 5.81, 33.42], [1.81, 3.18, 33.42], [4.58, 3.18, 33.42], [4.58, 5.81, 33.42], [0.43, 4.5, 33.17], [3.14, 1.8, 31.5], [0.43, 4.48, 31.4], [3.29, 1.88, 29.78], [1.83, 5.83, 29.37], [1.85, 3.12, 29.32], [4.54, 3.17, 29.61], [4.55, 5.81, 29.52], [0.55, 4.48, 29.16], [0.4, 4.51, 27.48], [8.7, 1.86, 50.78], [8.86, 1.86, 49.1], [7.29, 5.8, 48.86], [7.28, 3.19, 48.87], [-0.94, 3.22, 48.92], [-0.94, 5.77, 48.92], [6.07, 4.5, 48.52], [8.73, 1.86, 46.85], [5.97, 4.49, 46.8], [8.73, 1.86, 45.07], [7.35, 5.81, 44.89], [7.34, 3.18, 44.89], [-0.96, 3.18, 44.89], [-0.95, 5.81, 44.89], [5.96, 4.49, 44.71], [8.73, 1.86, 43.02], [5.96, 4.49, 42.94], [8.73, 1.86, 41.24], [7.35, 5.81, 41.07], [7.34, 3.18, 41.07], [-0.96, 3.18, 41.07], [-0.95, 5.81, 41.07], [5.96, 4.49, 40.89], [8.73, 1.86, 39.19], [5.96, 4.49, 39.11], [8.73, 1.86, 37.42], [7.35, 5.81, 37.24], [7.34, 3.18, 37.24], [-0.96, 3.18, 37.24], [-0.95, 5.81, 37.24], [5.96, 4.49, 37.06], [8.73, 1.86, 35.37], [5.96, 4.49, 35.29], [8.73, 1.86, 33.59], [7.35, 5.81, 33.42], [7.34, 3.18, 33.42], [-0.96, 3.18, 33.42], [-0.95, 5.81, 33.42], [5.96, 4.49, 33.33], [8.77, 1.87, 31.49], [5.98, 4.52, 31.42], [8.85, 1.83, 29.77], [7.36, 5.85, 29.38], [7.38, 3.18, 29.48], [-0.99, 3.13, 29.37], [-1.01, 5.81, 29.41], [6.13, 4.51, 29.56], [5.78, 4.4, 27.69]], "largest_force_eV_per_A": 0.078}, "notes_on_the_results": {"warnings": ["TiP₂S₆'s bare levels, and so the dipole, are those of its partly filled plane, and may be far from a real surface's. So may the line-up, where the crystals hardly bond.", "The slab of WO₃ carries a field, by which its levels are put 0.34 eV lower at the interface than in its middle. The values are less sure for that.", "WO₃'s bare levels, and so the dipole, are those of its partly filled plane, and may be far from a real surface's. So may the line-up, where the crystals hardly bond.", "The joined cell has next to no gap in r²SCAN, so the offsets depend on how the states there are filled.", "The joined cell has rearranged, moving an atom of S in TiP₂S₆ by 2.3 Å, and another search could end elsewhere.", "Alone, the slab of TiP₂S₆ has rearranged, moving an atom of Ti by 1.5 Å. Its bare levels are that slab's, and the work is measured against it."]}, "run_times": ["structure search with the learned potential PET-MAD and D3 (282 atoms): 767 s on 16 vCPUs (Intel Xeon).", "r²SCAN+rVV10 potentials and edges of a bulk crystal in our DFT code, 2 runs (8 to 18 atoms): 8 to 48 s each on 16 vCPUs (Intel Xeon).", "HSE06 band edges of a bulk crystal in our DFT code, 2 runs (8 to 18 atoms): 5 to 22 s each on 16 vCPUs (AMD EPYC).", "r²SCAN+rVV10 relaxation of a slab in our DFT code, 3 runs (90 to 282 atoms): 76 to 735 s each on 16 vCPUs (AMD EPYC).", "r²SCAN+rVV10 single point of a slab in our DFT code, 3 runs (90 to 282 atoms): 25 to 204 s each on 16 vCPUs (AMD EPYC)."]}